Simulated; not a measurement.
{"film": "amorphous In–Ga–Zn oxide (In:Ga:Zn = 1:4:1)", "defect": "a doubly ionised oxygen vacancy", "series": "Oxygen vacancies in whole cells of amorphous In–Ga–Zn oxides, from film to film", "method": "Plane-wave PAW DFT in our DFT code, at the one k-point (¼, ¼, ¼) and at the film's own fixed lattice. r²SCAN found the structures, with the middle of a smooth cutoff at 330 eV in the searches and then at 540 eV. HSE06, DD-PBE0 and HISS are single points at those structures, at 510 eV. DD-PBE0 has 1/ε∞ = 0.294 of exact exchange, by the film's calculated ε∞, and HISS is a double range-separated hybrid. An even number of electrons was relaxed without spin, and then tested for a lower magnetic state in r²SCAN, but not in the hybrids. \"HSE06, relaxed\" has each structure converged again in HSE06. The search alone was at the k-point (½, ½, ½). A site is named by the metals about its O in the perfect film. A vacancy's site is the O's place that is left over when all O are matched to those by the least movement. The vacancy was relaxed at every O, and again with each near O halfway into it. Further starts came from a learned potential, which relaxed nine hard shakes at every O, and annealed the 16 lowest sites for 16 ps at up to 900 K. The neutral vacancy was relaxed at every O and about the lowest ionised forms, with metals drawn together, but had no anneal of its own, which may raise the level. A neutral form counts only if it keeps its electrons, though one that gives them to the conduction band may lie lower. A minimum or a hop wasn't kept if its atoms that move over 0.5 Å (16 or more, for a neutral form) form a chain across the cell, and so join their own images. A glass can relax for good when it's disturbed. So at low or limiting minima the defect was undone and the film relaxed, and any gain of over 0.05 eV was added back there, and at each minimum that is nearer to that film than to the first. That test can miss a gain, so a low site may still owe some of its depth to one. It can also find a gain that a form hadn't taken, which puts that form too high. A vacancy's O was put back in its own place and in other holes, 24 of them for the lowest sites. Hops between those minima were then tried in rounds, the likeliest to carry the flow first, by nudged elastic bands, and each saddle was converged and relaxed down both sides. It gets the lesser of their gains, and lies no lower than either. A converged elastic band also joins its own ends, at its top, and a low one that failed to was run longer, with twice the images. A band can step over a narrow saddle or a gain, or pass through a minimum or a hop that spans the cell, and so may join its ends too low. A minimum's chain across the cell was counted from the first film. But once the search had ended, up to two refused minima of charge +2 were tested further, if they lay over 0.05 eV under the lowest and had no chain as counted from a film that had relaxed for good. Each was kept if it stayed that low after more tests for a gain, and also after allowing for its change against plain vacancies in a cell four times as large. A gain that those tests found was also added back at any kept minimum that is nearer to its film than to every earlier one. The long-range barrier is the top of the lowest way that was found from a site to its own periodic image, over the cell's lowest site, without the zero-point energy. The diffusivity D is that of one defect in equilibrium on the whole periodic network, as the mean of three axes. The search aims at the lowest way in any direction, so D is often that of one channel, which repeats from cell to cell. Rates are from harmonic transition-state theory with quantum modes and no thermal expansion, times Skodje and Truhlar's tunnelling factor for a parabolic barrier. A prefactor is one saddle's rate divided by exp(−barrier/kT), so it includes the zero-point energy, which the barrier leaves out. Every method's rate has r²SCAN's prefactor, in which any other mode within 15 cm⁻¹ of zero counts as 15. The modes are the whole cell's, at the search's settings. A site's share of the time includes its vibrations' free energy, and a rate from the lowest site counts only for that site's share. Only the sites and saddles that matter most were converged at 540 eV, and have their own hybrids and modes. The rest keep the search's energies, moved as those moved on average, though a hybrid can reorder them by a few tenths of an eV. A linear fit of ours, of the hybrids' energies to interatomic distances, then picked any further minima of charge +2 that a hybrid might put under the lowest, and up to three of those were converged too. One was passed over if it lay in another relaxed film, or if its own or a neighbour's undoing showed a gain in r²SCAN, or by that fit one of over half its depth in a hybrid. No value is the fit's. It also picked saddles to converge, where their assumed heights made a hybrid's way across seem too low or too high. A step's free energy is never taken as lower than that of either end. Where unconverged minima more than halved D in that way, the weightiest were converged too. A missed hop would make D too low, and a missed deeper site too high. A real film also has rarer and deeper sites than one cell, and other defects that trap, so fewer defects should move more slowly there. A formation energy has the Fermi level at the same method's conduction edge, with the atoms at rest, counts O from ½O₂ and H from ½H₂, and has Kumagai and Oba's correction for a charge's images, as the mean over the cell's converged structures at that charge. The level is the Fermi level at which the lowest forms that were found at the two charges tie, wherever they lie in the cell. It's counted from that edge, so one in the gap is negative. D is the vacancy's, as the net flow of O that it carries, and not a tracer's. D at the edge is for the Fermi level at the conduction edge, if the ionised vacancy freely becomes the cell's lowest neutral one, which is assumed not to move. That one's hops would raise it, and a lower neutral form would lower it. It leaves out the charge +1, and the change in vibrations between those two. In, Ga and Zn count as bonded to O within 2.65, 2.35 and 2.5 Å, and to H within 2.45, 2.2 and 2.25. A bond to O is broken or made if it passes that by 0.15 Å on both sides.", "film's_making": "The film is modelled by 8 cubic, periodic and stoichiometric cells of 174 atoms, with no surface and no hydrogen of their own. A learned potential cooled each from a melt, at 10 K/ps from 1,900 to 700 K, at no pressure. r²SCAN relaxed the cells to zero pressure, though a cube keeps a shear stress of about 1 GPa, and aged them: it put a vacancy (neutral, and +2) or a proton at each O, or a hydride beside each metal atom, relaxed, undid that and relaxed again, and kept any form that was over 0.04 eV lower with no O–O or metal–metal bond. A wider search can still find lower ones. A sputtered or ALD film isn't made so, and its structure may differ.", "known_errors": "An ionised vacancy's change fills much of so small a cell, so one cell's figures are rough. In six cells of different compositions, r²SCAN's search went on with more starts at every O, about 65% more hops and a longer anneal at 1,000 K. That found a lower way across in three, by 0.10 to 0.32 eV, and moved the barrier by 0.13 eV (root mean square; 9%) and D at 300 °C by 0.9 of a decade. In 12 cells the lowest site and the two weightiest saddles were converged again in a cell eight times as large, in r²SCAN at the lower cutoff and with no new search. The heights of 19 saddles moved by 0.27 eV (root mean square; 19% of the mean barrier), and by up to 0.8, while 5 didn't converge. None of those cells was of lowered density. A minimum that is nearer to several relaxed films than to the first takes the greatest of their gains, which may be too much. At the search's own sites every method takes r²SCAN's gain, which the lowest has in about a third of the cells. Some of a site's depth in a hybrid may be a gain of the film's that r²SCAN lacks. The remaining tests were of single hops in such films. At the full cutoff and with opposite finite differences, 12 hops' r²SCAN prefactors moved by 0.08 of a decade (root mean square; 20%), but the harmonic approximation itself wasn't tested. At the same structures, 31 r²SCAN barriers differed in VASP by 0.05 eV (root mean square; 6%). Against the RPA at the same structures, 36 barriers of defects with H were on average 12% lower in r²SCAN, and 7 to 8% in HSE06 and DD-PBE0, while HISS's scattered by 12%. For 24 of bare vacancies, the root mean square difference was 5% in HSE06 and DD-PBE0, 10% in r²SCAN and 14% in HISS.", "lab_check": "We found no measured barrier or rate that is known to be this defect's, so these values are unchecked. Models of films' anneals and transistors' drift that were built on like calculations have missed their tests against measurements.", "cell": {"name": "cell 2", "atoms": "In12 Ga48 Zn12 O102", "side_Å": 12.82, "film's_density_g/cm³": 5.53, "defects_per_cm³": "5e+20"}, "search": "802 relaxations and 630 tried hops gave 544 minima and 317 saddles that were kept. Of those, 8 sites and 16 tops were converged at 540 eV and kept, which in r²SCAN at 300 °C have 85% of the defect's time and 86% of the resistance. The main ones are given.", "lowest_sites": [{"site": "O 90 (Ga3)", "film's_change": {"furthest_move": "O by 1.34 Å", "move_over_0.5_Å": "5 O, 2 Ga and 2 Zn", "bonds_broken": "1 Ga–O and 3 Zn–O", "bonds_made": "4 Ga–O and 3 Zn–O"}, "over_the_lowest_eV": {"r²SCAN": 0.0, "HSE06": 0.08, "DD-PBE0": 0.13, "HISS": 0.4, "HSE06, relaxed": 0.08}, "share_of_the_defect's_time_in_r²SCAN": {"100 °C": "43%", "400 °C": "14%"}}, {"site": "O 105 (Ga4)", "film's_change": {"furthest_move": "O by 1.17 Å", "move_over_0.5_Å": "2 O, 1 In and 2 Zn", "bonds_broken": "1 In–O, 1 Ga–O and 2 Zn–O", "bonds_made": "1 In–O, 1 Ga–O and 2 Zn–O"}, "over_the_lowest_eV": {"r²SCAN": 0.05, "HSE06": 0.0, "DD-PBE0": 0.0, "HISS": 0.08, "HSE06, relaxed": 0.0}, "share_of_the_defect's_time_in_r²SCAN": {"100 °C": "5%", "400 °C": "4%"}}, {"site": "O 105 (Ga4)", "film's_change": {"furthest_move": "In by 1.01 Å", "move_over_0.5_Å": "1 In, 3 O and 1 Ga", "bonds_broken": "2 In–O and 2 Ga–O", "bonds_made": "1 In–O and 3 Ga–O"}, "over_the_lowest_eV": {"r²SCAN": 0.1, "HSE06": 0.08, "DD-PBE0": 0.1, "HISS": 0.18, "HSE06, relaxed": 0.06}, "share_of_the_defect's_time_in_r²SCAN": {"100 °C": "16%", "400 °C": "25%"}}, {"site": "O 105 (Ga4)", "film's_change": {"furthest_move": "O by 1.20 Å", "move_over_0.5_Å": "5 O, 1 In and 1 Zn", "bonds_broken": "1 In–O, 2 Ga–O and 2 Zn–O", "bonds_made": "2 In–O, 1 Ga–O and 3 Zn–O"}, "over_the_lowest_eV": {"r²SCAN": 0.14, "HSE06": 0.05, "DD-PBE0": 0.02, "HISS": 0.0, "HSE06, relaxed": 0.04}, "share_of_the_defect's_time_in_r²SCAN": {"100 °C": "2%", "400 °C": "8%"}, "notes": ["The fit picked this site."]}], "lowest_way_across_in_r²SCAN": {"steps": 15, "sites": "O 170 (Ga4), O 105 (Ga4), O 169 (GaZn2), O 142 (Ga3), O 85 (Ga3), O 159 (Ga3), O 110 (InGa2), O 170 (Ga4)"}, "limiting_steps": [{"step": "the film rearranges about the defect", "top": "a saddle", "sites": ["Ga2Zn"], "O_moves_Å": 1.2, "film's_change": {"furthest_move": "O by 1.20 Å", "move_over_0.5_Å": "4 O", "bonds_broken": "2 Ga–O and 2 Zn–O", "bonds_made": "3 Ga–O"}, "moving_O's_metals": "Ga at 1.86 Å (5 O), Ga at 1.86 Å (4 O), Ga at 2.17 Å (5 O)", "atoms_within_3.5_Å_of_the_moving_O_xyz": "O 0.00 0.00 0.00; Ga -0.32 -0.27 1.81; Ga -0.42 -1.17 -1.39; Ga -0.12 2.13 0.39; O 0.84 1.47 1.81; O 1.00 -0.38 -2.27; Zn 2.25 -0.96 0.74; O -1.90 -1.23 1.38; O 0.89 2.36 -1.16; O -2.10 1.67 0.85; Zn -2.87 -0.17 0.13; O 1.07 -1.43 2.27; O -2.27 -0.85 -1.66; Ga 2.10 1.04 -1.84; O -0.21 -3.07 -1.01; O 3.24 0.44 -0.49", "imaginary_wavenumber_cm⁻¹": 76, "over_the_lowest_site_eV": {"r²SCAN": 1.14, "HSE06": 1.17, "DD-PBE0": 1.21, "HISS": 1.47, "HSE06, relaxed": 1.16}, "prefactor_from_r²SCAN's_lowest_site_THz": {"100 °C": 25.0, "200 °C": 26.0, "300 °C": 26.0, "400 °C": 26.0}, "share_of_the_network's_resistance_in_r²SCAN": {"100 °C": "72%", "400 °C": "52%"}}, {"step": "O moves into the vacancy", "top": "a saddle", "sites": ["InGa2", "Ga4"], "O_moves_Å": 2.38, "film's_change": {"furthest_move": "O by 2.54 Å", "move_over_0.5_Å": "15 O, 1 In, 4 Ga and 1 Zn", "bonds_broken": "1 In–O, 11 Ga–O and 3 Zn–O", "bonds_made": "2 In–O, 9 Ga–O and 1 Zn–O"}, "moving_O's_metals": "Ga at 1.81 Å (4 O), Ga at 1.92 Å (4 O), In at 2.39 Å (5 O)", "atoms_within_3.5_Å_of_the_moving_O_xyz": "O 0.00 0.00 0.00; Ga 1.02 1.39 0.55; Ga -0.11 -0.98 -1.65; In -2.17 -0.68 0.72; O -1.90 -1.24 -1.29; O -0.84 -1.72 1.90; Ga 0.74 -2.44 1.03; O 1.72 -1.10 2.00; O 0.43 0.25 -2.85; O 1.57 2.29 -1.10; O -0.14 2.95 0.67; O 1.42 -2.04 -1.94; O -1.92 2.38 -1.05; O 2.11 1.69 1.89; Ga 2.01 1.03 -2.44; O -0.24 -3.35 -0.35; Ga -0.22 3.09 -1.44; Ga -2.02 2.69 0.87", "imaginary_wavenumber_cm⁻¹": 51, "over_the_lowest_site_eV": {"r²SCAN": 1.17, "HSE06": 1.26, "DD-PBE0": 1.34, "HISS": 1.57, "HSE06, relaxed": 1.27}, "prefactor_from_r²SCAN's_lowest_site_THz": {"100 °C": 6.9, "200 °C": 6.7, "300 °C": 6.6, "400 °C": 6.5}, "share_of_the_network's_resistance_in_r²SCAN": {"100 °C": "20%", "400 °C": "17%"}, "sets_the_barrier_in": ["r²SCAN", "HSE06", "DD-PBE0", "HSE06, relaxed"]}, {"step": "the film rearranges about the defect", "top": "a saddle", "sites": ["Ga3", "Ga3"], "O_moves_Å": 1.21, "film's_change": {"furthest_move": "O by 1.31 Å", "move_over_0.5_Å": "2 O", "bonds_broken": "2 Ga–O", "bonds_made": "1 In–O and 1 Ga–O"}, "moving_O's_metals": "Ga at 1.86 Å (5 O), In at 2.10 Å (4 O)", "atoms_within_3.5_Å_of_the_moving_O_xyz": "O 0.00 0.00 0.00; Ga 1.70 0.29 0.71; In -1.88 0.69 0.64; Ga 0.09 1.45 -1.92; O -1.19 2.34 -0.55; Ga -0.72 -2.43 0.97; O 1.09 1.96 1.57; O -0.77 -2.53 -0.84; O -0.78 -0.04 -2.70; Ga -1.70 -1.34 -1.83; O 2.61 -1.36 0.16; O -0.86 -1.45 2.52; O -2.94 -0.24 -0.94; O 1.81 -0.37 2.61; Ga 0.24 3.23 0.48; O 1.23 2.86 -1.12; O 1.76 1.02 -2.63", "imaginary_wavenumber_cm⁻¹": 139, "over_the_lowest_site_eV": {"r²SCAN": 1.29, "HSE06": 1.36, "DD-PBE0": 1.43, "HISS": 1.72, "HSE06, relaxed": 1.36}, "prefactor_from_r²SCAN's_lowest_site_THz": {"100 °C": 21.0, "200 °C": 21.0, "300 °C": 21.0, "400 °C": 21.0}, "share_of_the_network's_resistance_in_r²SCAN": {"100 °C": "1%", "400 °C": "3%"}}, {"step": "the film rearranges about the defect", "top": "a saddle", "sites": ["Ga3", "InGa2"], "O_moves_Å": 1.43, "film's_change": {"furthest_move": "O by 1.43 Å", "move_over_0.5_Å": "3 O and 1 In", "bonds_broken": "2 In–O", "bonds_made": "1 In–O, 1 Ga–O and 1 Zn–O"}, "moving_O's_metals": "Ga at 1.86 Å (5 O), Ga at 1.90 Å (4 O), Ga at 2.03 Å (5 O)", "atoms_within_3.5_Å_of_the_moving_O_xyz": "O 0.00 0.00 0.00; Ga -1.84 0.14 0.27; Ga 1.26 -1.41 -0.18; Ga -0.02 0.47 -1.98; Ga 0.85 2.35 0.27; O -1.85 -0.05 -1.71; O 1.79 -0.39 -1.74; O 0.07 2.29 -1.49; O 2.33 -0.92 1.15; O -1.76 0.65 2.20; O 1.46 1.75 1.91; Ga 1.63 0.09 2.65; O -2.51 1.92 0.14; O -2.90 -1.30 0.85; O 0.95 -3.10 -0.84", "imaginary_wavenumber_cm⁻¹": 55, "over_the_lowest_site_eV": {"r²SCAN": 1.01, "HSE06": 1.13, "DD-PBE0": 1.24, "HISS": 1.61, "HSE06, relaxed": 1.13}, "prefactor_from_r²SCAN's_lowest_site_THz": {"100 °C": 43.0, "200 °C": 35.0, "300 °C": 32.0, "400 °C": 30.0}, "share_of_the_network's_resistance_in_r²SCAN": {"100 °C": "0%", "400 °C": "0%"}, "sets_the_barrier_in": ["HISS"]}], "long-range_barrier_eV": {"r²SCAN": 1.17, "HSE06": 1.26, "DD-PBE0": 1.34, "HISS": 1.61, "HSE06, relaxed": 1.27}, "its_range_across_methods": {"eV": 0.44, "percent_of_their_mean": 33}, "that_barrier_plus_the_lowest_site's_formation_energy_eV": {"r²SCAN": 3.9, "HSE06": 4.17, "DD-PBE0": 5.21, "HISS": 5.31, "HSE06, relaxed": 4.25}, "plainly_relaxed_vacancies_over_the_lowest_site_in_r²SCAN_eV": {"least": 0.05, "median": 1.4}, "level_(+2/0)_between_the_lowest_forms,_from_the_conduction_edge_eV": {"r²SCAN": 0.08, "HSE06": -0.12, "DD-PBE0": -0.56, "HISS": -0.38, "HSE06, relaxed": -0.15}, "diffusivity": {"100 °C": {"log10_of_D_in_cm²/s": {"r²SCAN": -16.6, "HSE06": -17.4, "DD-PBE0": -18.7, "HISS": -22.8, "HSE06, relaxed": -17.4}, "range_in_decades": 6.3, "log10_of_D_at_the_edge": {"r²SCAN": -16.6, "HSE06": -19.7, "DD-PBE0": -32.9, "HISS": -32.4, "HSE06, relaxed": -20.5}}, "200 °C": {"log10_of_D_in_cm²/s": {"r²SCAN": -13.4, "HSE06": -14.1, "DD-PBE0": -15.1, "HISS": -18.4, "HSE06, relaxed": -14.1}, "range_in_decades": 4.9, "log10_of_D_at_the_edge": {"r²SCAN": -13.4, "HSE06": -15.6, "DD-PBE0": -26.0, "HISS": -25.7, "HSE06, relaxed": -16.2}}, "300 °C": {"log10_of_D_in_cm²/s": {"HSE06": -12.0, "DD-PBE0": -12.9, "HISS": -15.4, "HSE06, relaxed": -12.0}, "range_in_decades": 4.0}, "400 °C": {"log10_of_D_in_cm²/s": {"r²SCAN": -10.0, "HSE06": -10.5, "HISS": -13.3, "HSE06, relaxed": -10.5}, "range_in_decades": 3.3, "log10_of_D_at_the_edge": {"r²SCAN": -10.0, "HSE06": -11.2, "DD-PBE0": -18.5, "HISS": -18.1, "HSE06, relaxed": -11.5}}}, "Arrhenius_fit_of_D": {"activation_energy_eV": {"r²SCAN": 1.09, "HSE06": 1.14, "DD-PBE0": 1.22, "HISS": 1.58, "HSE06, relaxed": 1.14}, "log10_of_D0_in_cm²/s": {"r²SCAN": -1.9, "HSE06": -2.0, "DD-PBE0": -2.2, "HISS": -1.5, "HSE06, relaxed": -2.0}}, "notes": ["In the search, the defect was undone at 53 minima of charge +2, and the film gained under 0.05 eV at each.", "Of the minima that the fit picked, 1 was converged and kept.", "At 1 of the converged sites and tops the run in relaxed HSE06 failed or moved away, so the HSE06 single point stands in, plus the others' mean change on relaxing."], "run_times": ["rough r²SCAN relaxations of a search, in our DFT code, 190 runs (174 atoms): 53 to 2,276 s each on 4 vCPUs (AMD EPYC, Intel Xeon).", "rough r²SCAN searches for saddles, from guesses or nudged elastic bands, with their descents, in our DFT code, 512 runs (173 atoms): 98 to 5,761 s each on 4 vCPUs (AMD EPYC, Intel Xeon).", "rough r²SCAN nudged elastic bands with twice the images, and their saddles and descents, in our DFT code, 7 runs (173 atoms): 855 to 3,994 s each on 8 vCPUs (AMD EPYC, Intel Xeon).", "rough r²SCAN relaxations of a search, in our DFT code, 8 runs (174 atoms): 163 to 1,219 s each on 8 vCPUs (AMD EPYC, AMD EPYC 9755, Intel Xeon).", "r²SCAN relaxation and single point, in our DFT code, 8 runs (173 atoms): 187 to 851 s each on 8 vCPUs (AMD EPYC, Intel Xeon).", "single points in HSE06, DD-PBE0, HISS, with the search for lower states, in our DFT code, 24 runs (173 atoms): 39 to 82 s each on one H100.", "HSE06 relaxation and single point, in our DFT code, 8 runs (173 atoms): 22 to 32 s each on one H100.", "the whole cell's rough r²SCAN force constants, by finite differences, in our DFT code, 24 runs (173 atoms): 127 to 221 s each on one H100.", "r²SCAN saddle search and single point, in our DFT code, 16 runs (173 atoms): 186 to 622 s each on 8 vCPUs (AMD EPYC, Intel Xeon).", "HSE06 saddle search and single point, in our DFT code, 15 runs (173 atoms): 28 to 51 s each on one H100.", "the molecule O₂ in each method, in our DFT code (2 atoms): 68 s on one H200."]}